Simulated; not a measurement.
{"material": "I4/mmm Ba₂ZrO₄(110) on P2₁/c Bi₂O₃(010)", "family": "junctions of semiconductors and insulators", "design": {"substrate": "Bi2O3", "film": "Ba2ZrO4", "fit": 1}, "method": "One abrupt interface between two stoichiometric slabs in vacuum, at 0 K, with the film strained to the substrate. Indices are on the axes of each space group's standard setting. Each crystal was relaxed beforehand in r²SCAN+rVV10 in VASP. The learned potential PET-MAD ranked its faces and endings, and with D3 chose the arrangement, and but for magnetic metals and some other magnets set the film's thinning and inner displacements and each slab's far face, which DFT holds as they are. r²SCAN+rVV10 in our DFT code (PAW, 480 eV, dipole correction) relaxed up to 6 Å on each side of the interface, and the same atoms of each slab alone, for up to three pairs of endings. The values are those of the pair with the highest work of separation less the cost of its two cuts, which is the potential's less what the bare slabs gain in DFT. Band edges are those of the unstrained bulk crystals in HSE06, plus any spin–orbit shift, lined up by the atoms' potentials in each slab's middle, and followed to the interface along any field there. The spin–orbit shifts of Bi₂O₃ are HSE06's own, on that build. They're how far the whole zone's edges move, against the mean potential, when the coupling is turned on. The spin–orbit shifts of Ba₂ZrO₄ are from r²SCAN in VASP.", "check_against_measurements": {"summary": "The valence offsets were compared with published measurements on 103 pairs, whatever face was measured, and the conduction offsets on 40, many of them derived from measured gaps. They were 0.91 and 0.93 eV off (root mean square). Half of the valence offsets were within 0.38 eV, but 19 missed by over 1 eV, and the worst by 3.9 eV. Sorted afterwards, those with a face that is said to be made neutral by a partly filled plane, or with a warning of a field, did no better than predicting no change, and those with a gap of over 6 eV were about 1.2 eV off. The work and the dipole are unchecked. About a fifth of the library was added after this comparison: most of its magnets, ordered alloys and semimetals, every crystal of over 24 atoms, and those with Pr, Nd or a noble gas.", "properties": {"valence offset": {"bar": "missed, with a mean error in a change of 0.92 eV, against a bar of 0.35 and 1.76 for predicting no change", "least_change_taken_as_resolved": "0.95 eV"}, "conduction offset": {"bar": "missed, with a mean error in a change of 0.70 eV, against a bar of 0.35 and 1.42 for predicting no change", "least_change_taken_as_resolved": "0.95 eV"}}}, "known_limit": "Our DFT code often warns that a k-mesh, which is shifted off Γ, lacks the crystal's symmetry. For 107 bulk crystals with that warning, the HSE06 gaps were within 0.1 eV of VASP's. Its effect on the slabs is untested.", "warnings": ["Nothing tests how far the two crystals would react in time, or whether this interface could be grown. Other faces, endings or oxygen contents can give very different values."], "caution": "Some of these results are doubtful; see the notes after them.", "substrate": {"formula": "Bi2O3", "space_group": "P2_1/c", "lattice_lengths_A": [5.869, 8.058, 7.445], "face": "(010)", "cells_in_the_ending": 1, "outer_planes_before_relaxing": "BiO, BiO₂ at 1.3 Å, BiO₂ at 2.0 Å", "on_the_relaxed_bare_face": "each element's outermost atom lies at a depth of 0.0 Å for O and 0.1 Å for Bi", "hse06_gap_eV": 2.94, "r2scan_rvv10_gap_without_spin_orbit_coupling_eV": 2.6, "spin_orbit_coupling_included": true, "bare_ionisation_energy_eV": 5.73, "bare_electron_affinity_eV": 2.79}, "film": {"formula": "Ba2ZrO4", "space_group": "I4/mmm", "lattice_lengths_A": [4.182, 4.182, 13.431], "face": "(110)", "cells_in_the_ending": 1, "outer_planes_before_relaxing": "O, Ba₂ZrO₂ at 1.5 Å, O₂ at 3.0 Å (the cut goes through a plane of O₂, and leaves it partly filled, with O)", "on_the_relaxed_bare_face": "each element's outermost atom lies at a depth of 0.0 Å for O, 1.1 Å for Zr and 1.1 Å for Ba", "note": "The lattice lengths are the unstrained crystal's, and the bare levels the strained film's.", "hse06_gap_eV": 4.61, "r2scan_rvv10_gap_without_spin_orbit_coupling_eV": 3.61, "spin_orbit_coupling_included": true, "bare_ionisation_energy_eV": 6.2, "bare_electron_affinity_eV": 1.59}, "fit": "1 cell of Ba₂ZrO₄(110) on 1 of Bi₂O₃(010), with [1-10] along [100], in 40.3 Å² and 99 atoms; the film is strained by +2.4% and −0.8% in the plane and −0.3% along its normal", "values": {"valence_offset_eV": 0.32, "conduction_offset_eV": 1.99, "work_of_separation_J_per_m2": 0.78, "shortest_distance_across_A": 2.09, "interface_dipole_eV": 0.79, "alignment": "staggered (type II), with the lower conduction edge in Bi₂O₃ and the higher valence edge in Ba₂ZrO₄"}, "standard_errors": {}, "definitions": {"valence_offset_eV": "The film's valence edge less the substrate's.", "conduction_offset_eV": "The film's conduction edge less the substrate's.", "work_of_separation_J_per_m2": "The energy to part the interface into two relaxed slabs, with the film still strained.", "shortest_distance_across_A": "The shortest distance between an atom of the substrate and one of the film.", "interface_dipole_eV": "How far joining raises the film's levels against the substrate's, from where a common vacuum level puts them."}, "search": ["the learned potential PET-MAD, with D3's dispersion, relaxed 32 placings, and has a work of separation of 0.87 J/m² for this one", "Bi₂O₃ ends, before relaxing and in one cell of its face, in BiO, BiO₂ at 1.3 Å, BiO₂ at 2.0 Å", "Ba₂ZrO₄ ends, before relaxing and in one cell of its face, in O, Ba₂ZrO₂ at 1.5 Å, O₂ at 3.0 Å (the cut goes through a plane of O₂, and leaves it partly filled, with O)"], "other_endings": [], "bonding": "shortest distance across 2.09 Å (O–Bi, the film's atom first); contacts within 1.17 times their covalent radii and 0.7 Å of both atoms' shortest: O–Bi 2.5 per nm² at 2.09 Å, Zr–O 2.5 per nm² at 2.12 Å", "structure": {"cell_A": [[5.869, 0.0, 0.0], [2.871, 6.869, 0.0], [0.0, 0.0, 56.0]], "symbols": "O Bi O Bi O O Bi O Bi O O Bi O Bi O O Bi O Bi O O Bi O Bi O O Bi O Bi O O Bi O Bi O O Bi O Bi O O Bi O Bi O O Bi O Bi O O Ba Ba Zr O O O O Ba Ba Zr O O O O Ba Ba Zr O O O O Ba Ba Zr O O O O Ba Ba Zr O O O O Ba Ba Zr O O O O Ba Ba Zr O O O", "substrate_atoms": 50, "positions_from_the_learned_potential_A": [[6.4, 4.81, 7.59], [8.23, 5.8, 7.65], [3.38, 4.24, 8.65], [3.43, 1.82, 8.78], [1.5, 0.03, 8.93], [7.45, 6.76, 9.4], [5.34, 4.85, 9.42], [5.31, 2.51, 9.54], [0.52, 0.86, 10.6], [2.51, 2.02, 10.66], [3.86, 5.47, 11.61], [1.96, 4.39, 11.7], [6.83, 6.01, 12.81], [3.81, 1.53, 12.82], [5.92, 3.36, 12.93], [2.82, 3.51, 13.45], [4.93, 5.33, 13.56], [1.91, 0.86, 13.58], [6.79, 2.51, 14.7], [4.84, 1.42, 14.81], [6.27, 4.86, 15.6], [8.22, 5.94, 15.71], [3.35, 4.29, 16.84], [3.49, 1.9, 16.85], [1.38, 0.08, 16.96], [7.36, 6.79, 17.48], [5.25, 4.97, 17.59], [5.39, 2.58, 17.61], [0.52, 0.93, 18.73], [2.47, 2.01, 18.84], [3.9, 5.45, 19.63], [1.96, 4.36, 19.74], [6.83, 6.01, 20.86], [3.81, 1.53, 20.88], [5.92, 3.36, 20.99], [2.82, 3.51, 21.51], [4.93, 5.36, 21.58], [1.88, 0.85, 21.51], [6.83, 2.53, 22.74], [4.66, 1.61, 23.02], [6.4, 4.67, 23.67], [2.52, 5.92, 23.71], [3.54, 4.24, 24.67], [3.65, 1.98, 24.9], [4.39, 6.85, 24.64], [7.29, 6.67, 25.36], [5.42, 5.17, 25.48], [5.54, 2.48, 25.75], [6.22, 0.85, 26.91], [1.77, 1.91, 28.05], [4.99, 1.42, 48.41], [3.14, 6.2, 47.35], [6.1, 3.52, 47.36], [3.33, 1.42, 47.38], [2.92, 3.47, 47.37], [5.8, 6.24, 47.36], [1.43, 1.43, 46.08], [4.35, 1.43, 45.69], [5.96, 6.26, 44.41], [3.06, 3.45, 44.42], [6.04, 1.43, 44.46], [6.02, 3.57, 44.47], [3.03, 6.15, 44.47], [4.55, 1.43, 42.96], [1.62, 1.42, 42.96], [3.04, 6.26, 41.49], [6.01, 3.46, 41.49], [3.09, 1.42, 41.49], [3.08, 3.57, 41.49], [5.96, 6.15, 41.48], [1.62, 1.43, 40.01], [4.56, 1.42, 40.01], [5.98, 6.26, 38.54], [3.07, 3.46, 38.54], [6.02, 1.42, 38.54], [6.02, 3.57, 38.54], [3.03, 6.15, 38.54], [4.55, 1.43, 37.06], [1.62, 1.42, 37.06], [3.04, 6.26, 35.59], [6.01, 3.46, 35.59], [3.09, 1.42, 35.59], [3.08, 3.57, 35.59], [5.96, 6.15, 35.59], [1.62, 1.43, 34.12], [4.56, 1.42, 34.12], [5.96, 6.3, 32.62], [3.08, 3.41, 32.64], [6.01, 1.46, 32.61], [6.01, 3.57, 32.64], [3.07, 6.15, 32.65], [4.48, 1.33, 31.24], [1.54, 1.47, 31.07], [3.04, 6.14, 29.98], [6.0, 3.49, 29.67], [3.11, 1.45, 29.59], [3.25, 3.55, 29.99], [5.8, 6.21, 29.8], [4.82, 1.33, 28.42]], "relaxed_positions_A": [[6.4, 4.81, 7.59], [8.23, 5.8, 7.65], [3.38, 4.24, 8.65], [3.43, 1.82, 8.78], [1.5, 0.03, 8.93], [7.45, 6.76, 9.4], [5.34, 4.85, 9.42], [5.31, 2.51, 9.54], [0.52, 0.86, 10.6], [2.51, 2.02, 10.66], [3.86, 5.47, 11.61], [1.96, 4.39, 11.7], [6.83, 6.01, 12.81], [3.81, 1.53, 12.82], [5.92, 3.36, 12.93], [2.82, 3.51, 13.45], [4.93, 5.33, 13.56], [1.91, 0.86, 13.58], [6.79, 2.51, 14.7], [4.84, 1.42, 14.81], [6.27, 4.86, 15.6], [8.22, 5.94, 15.71], [3.35, 4.29, 16.84], [3.49, 1.9, 16.85], [1.38, 0.08, 16.96], [7.36, 6.79, 17.48], [5.25, 4.97, 17.59], [5.39, 2.58, 17.61], [0.52, 0.93, 18.73], [2.47, 2.01, 18.84], [3.9, 5.45, 19.63], [1.96, 4.36, 19.74], [6.83, 6.01, 20.86], [3.81, 1.53, 20.88], [5.92, 3.36, 20.99], [2.82, 3.51, 21.51], [4.94, 5.35, 21.6], [1.87, 0.85, 21.47], [6.81, 2.51, 22.75], [4.63, 1.62, 22.99], [6.39, 4.65, 23.64], [2.52, 5.9, 23.68], [3.53, 4.23, 24.64], [3.65, 1.96, 24.91], [4.41, 6.81, 24.54], [7.28, 6.66, 25.32], [5.42, 5.16, 25.45], [5.57, 2.46, 25.64], [6.27, 0.9, 26.91], [1.81, 1.99, 27.96], [5.01, 1.46, 48.35], [3.15, 6.23, 47.29], [6.12, 3.55, 47.29], [3.35, 1.46, 47.32], [2.94, 3.51, 47.31], [5.82, 6.27, 47.3], [1.44, 1.46, 46.02], [4.36, 1.46, 45.63], [5.97, 6.29, 44.35], [3.07, 3.48, 44.36], [6.06, 1.46, 44.4], [6.03, 3.61, 44.4], [3.04, 6.18, 44.4], [4.57, 1.46, 42.9], [1.63, 1.46, 42.9], [3.05, 6.3, 41.43], [6.02, 3.49, 41.43], [3.1, 1.46, 41.43], [3.09, 3.6, 41.43], [5.98, 6.18, 41.42], [1.63, 1.46, 39.95], [4.57, 1.46, 39.95], [5.99, 6.3, 38.48], [3.08, 3.49, 38.48], [6.03, 1.46, 38.48], [6.03, 3.6, 38.48], [3.04, 6.18, 38.48], [4.57, 1.46, 37.0], [1.63, 1.46, 37.0], [3.05, 6.3, 35.53], [6.02, 3.49, 35.53], [3.1, 1.46, 35.53], [3.09, 3.6, 35.53], [5.98, 6.18, 35.53], [1.63, 1.46, 34.06], [4.57, 1.46, 34.05], [5.97, 6.33, 32.59], [3.09, 3.44, 32.6], [6.03, 1.49, 32.56], [6.02, 3.6, 32.56], [3.08, 6.18, 32.59], [4.5, 1.37, 31.17], [1.55, 1.5, 31.0], [3.05, 6.17, 29.95], [6.01, 3.53, 29.66], [3.12, 1.49, 29.56], [3.26, 3.58, 29.94], [5.8, 6.26, 29.71], [4.84, 1.39, 28.35]], "largest_force_eV_per_A": 0.048}, "notes_on_the_results": {"warnings": ["Ba₂ZrO₄'s bare levels, and so the dipole, are those of its partly filled plane, and may be far from a real surface's. So may the line-up, where the crystals hardly bond.", "The joined cell has rearranged, moving an atom of O in Bi₂O₃ by 1.2 Å, and another search could end elsewhere.", "The crystals have begun to react or mix, and the values include that. These atoms have lost at least half of their shortest bonds to their own crystal, and are bonded to the other: 1 O of Bi₂O₃ (from Bi to Zr).", "The comparison with measurements had no search of the whole zone, and took every spin–orbit shift from r²SCAN, so it doesn't test how the edges of Bi₂O₃ are found here."]}, "run_times": ["structure search with the learned potential PET-MAD and D3 (99 atoms): 435 s on 16 vCPUs (AMD EPYC).", "r²SCAN+rVV10 potentials and edges of a bulk crystal in our DFT code, 2 runs (7 to 20 atoms): 8 s each on 16 vCPUs (AMD EPYC).", "HSE06 band edges of a bulk crystal in our DFT code (20 atoms): 19 s on 60 vCPUs (Intel Xeon).", "HSE06 band edges of a bulk crystal in our DFT code (7 atoms): 9 s on 16 vCPUs (AMD EPYC).", "r²SCAN+rVV10 relaxation of a slab in our DFT code, 3 runs (49 to 99 atoms): 78 to 565 s each on 16 vCPUs (Intel Xeon).", "r²SCAN+rVV10 single point of a slab in our DFT code, 3 runs (49 to 99 atoms): 30 to 106 s each on 16 vCPUs (Intel Xeon).", "HSE06 band edges of Bi₂O₃, at listed points and over the zone, in our DFT code (20 atoms): 18 s on 16 vCPUs (AMD EPYC).", "HSE06 band edges of Bi₂O₃ over the zone, without and with spin–orbit coupling, each started from r²SCAN, in our DFT code (20 atoms): 169 s on 16 vCPUs (Intel Xeon).", "HSE06 band edges of Ba₂ZrO₄, at listed points and over the zone, in our DFT code (7 atoms): 14 s on 16 vCPUs (AMD EPYC)."]}